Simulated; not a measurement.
{"formula": "ZnZrO3", "space_group": "R-3c", "property": "lattice thermal conductivity", "of": {"temperature_K": 300}, "method": {"name": "harmonic phonons by finite displacements in r²SCAN", "program": "Our DFT code for the forces and phonopy 4.13 for the interpolation, with our own scripts for the force constants and sums", "known_error": "In our tests of r²SCAN, 11 of 136 crystals with a measured structure had an imaginary mode, and in 7 crystals whose lowest mode was at 20i to 73i cm⁻¹, VASP's lay within 9 cm⁻¹ of it."}, "notes": ["Wavevectors q are in the reciprocal axes of the conventional cell.", "The remaining notes are on the crystal's structure and ground state.", "The gap in r²SCAN is typically 20 to 30% too narrow, by our tests."], "values": {"conductivity_W_per_m_K": null}, "structure": {"cell": {"a": 5.346, "c": 14.573}, "sites": [["Zn", "6a", 0, 0, 0.25], ["Zr", "6b", 0, 0, 0], ["O", "18e", 0.3575, 0, 0.25]], "relaxed_in": "r²SCAN", "starting_structure": "a guess, made by putting other elements into a known structure and scaling its cell"}, "ground_state": {"method": "r²SCAN", "program": "our DFT code", "energy_above_hull_meV_per_atom": 98, "magnetic_order": "none"}, "notes_on_the_results": {"notes": ["No conductivity was calculated, since the Boltzmann equation needs every phonon to be real.", "There are imaginary modes at 3 of the 4 wavevectors that were calculated. The lowest calculated mode is 44i cm⁻¹ at q = (0, 1/2, 1). It has 86% of its kinetic energy on Zn, and moves the atoms mostly along c. Zn moves furthest. So the crystal would distort at 0 K, unless zero-point motion prevents it. Heat can make such a structure stable, which harmonic phonons can't show."]}, "run_times": {"this_property": ["Our DFT code, r²SCAN single point, 9 runs (10 atoms, 128 k-points): 9 to 17 s each on 4 vCPUs (AMD EPYC), summing to 2.3 min.", "Our DFT code, r²SCAN single point, 21 runs (20 atoms, 64 k-points): 8 to 17 s each on 16 vCPUs, summing to 3.8 min.", "Our DFT code, r²SCAN DFPT permittivity and Born charges with their ground state (10 atoms, 108 k-points, further k-points of its own for the field's response): 7 s on 16 vCPUs (AMD EPYC).", "phonopy, phonon spectrum and thermal properties from given force constants (10 atoms): 3 s on 4 vCPUs (Intel Xeon).", "phonopy, phonon density of states from given force constants (10 atoms): 2 s on 4 vCPUs (Intel Xeon).", "Together these used 73 vCPU-minutes."]}}